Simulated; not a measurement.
{"title": "Diffusion of P through Ni, as an interstitial", "series": ["Light impurities in Ni, between the sites", "P in elemental metals, between the sites"], "method": "Plane-wave PAW DFT in VASP 6.6.1, in a neutral periodic cell of the ideal crystal, of fixed size, with no spin–orbit coupling. The crystal is treated as wholly ferromagnetic, even above its Curie point, and RPBE leads since r²SCAN overstates such metals' magnetism. No other magnetic order was tried. The learned potentials PET-OMat-S 1.0 and PET-MAD-S 1.6 proposed structures and shaped the optimiser's steps, and give none of the values. RPBE relaxed them with quicker settings: a coarse 2×2×2 k-mesh, a smearing of 0.2 eV, a cutoff of 400 eV, and softer PAW datasets, some with fewer semicore shells. Those also gave the guest's force constants, by central differences with the host held still. Its final energies are single points at 500 eV, with the recommended or harder datasets, on a 6×6×6 mesh in the coarse mesh's density (Harris's energy), extrapolated from a smearing of 0.1 eV to none. For those each structure was given any symmetry that it had within 0.1 Å, and stretched to those datasets' lattice, which was relaxed at 800 eV. r²SCAN and PBEsol gave single points at those structures on the coarse mesh, stretched to each one's own lattice, and take RPBE's correction for the mesh and its force constants. Each relaxed its own gases and elements.", "search": "Between them the potentials found 5 forms and tried 26 paths. RPBE's runs on those that could matter numbered 3 for single points, 1 for relaxations and 1 for searches for saddles. Each new saddle that converged was followed down to its ends. Twenty random cases were searched again, harder and from another seed but with the same potentials. They gave no path that was over 0.02 eV (1%) lower. The guest may push out a host atom that stays near, but the crystal has no other defect. In a real film, grain boundaries are often much faster than the lattice.", "definitions": "A migration barrier is the highest saddle of the lowest path found on which the guest can travel without end in those directions, over its lowest form. Directions are on the conventional cell's three axes. The diffusivity is a lone interstitial's, from harmonic transition-state theory for each hop found, summed over the crystal's network of them. It counts only the guest's own vibrations, and leaves out the host's, tunnelling, recrossing, expansion, melting and changes of phase. The theory fails where a barrier is under a few kT, and an error of 0.1 eV is 0.75 decades at 400 °C. The activation energy and D₀ are those of the tangent to ln D against 1/kT. The permeability is the interstitials' steady flux times a film's thickness, with 1 bar of each named gas on one side and no guest on the other. It assumes a dilute solution, surfaces in equilibrium with the gases, and that no compound of the guest forms, so under a reactive gas it's only a coefficient, to be scaled down to the guest's real activity. A relaxation volume is the defect's swelling of the crystal at a fixed shape: the rise in the cell's pressure times its volume, over the bulk modulus for an even scaling of the perfect crystal. A free crystal's can differ much where the crystal is anisotropic or its atoms shift under pressure, and a small one even in sign. The strain energy is roughly what the even swelling would release, and hasn't been taken off.", "known_errors": "We found no sound measurement for this sort of guest and host, so these values are unchecked. In tests, a still finer mesh moved barriers by up to 0.04 eV (3%) in eight cases, harder datasets at 600 eV by up to 0.01 eV (1%) in six, and a self-consistent density by as much in five. The fine mesh's own correction can be 0.2 eV (about 10%), so the path that the coarse one chose may not be quite the lowest. The cell's size wasn't tested. Relaxation volumes come from the coarse mesh, and were up to 12% off for five interstitials, and probably about 20% for copper's vacancy, though one doubtful test gave 50%. A hop that seemed to lie well under the highest had only one single point, which can miss its top.", "host": {"name": "Ni", "structure": "face-centred cubic", "space_group": "Fm-3m (225)", "RPBE lattice constants, Å": [3.554, 3.554, 3.554], "RPBE bulk modulus, under a uniform stretch with no relaxation, GPa": 175, "supercell": "108 sites, about 10 Å or more from their images", "moment, μB per atom": {"RPBE": 0.66, "r²SCAN": 0.73, "PBEsol": 0.61}}, "traps": "In RPBE, a vacancy binds this guest by 3.27 eV. With vacancies in equilibrium, RPBE has only about 10^-16 of the guests as interstitials at 400 °C. So a measured diffusivity would be that much lower, unless the guest moves faster with vacancies, which wasn't calculated. Such traps lower the effective diffusivity, but not the steady permeation by interstitials.", "values": {"migration barrier in all three dimensions, eV": {"static": {"RPBE": 1.03, "r²SCAN": 1.11, "PBEsol": 1.08}, "with zero-point energies": {"RPBE": 1.01, "r²SCAN": 1.09, "PBEsol": 1.05}}, "agreement": "RPBE, r²SCAN and PBEsol put the lowest static barrier from 1.03 to 1.11 eV, a spread of 8% of RPBE's value.", "diffusivity": {"log₁₀ D, with D in m²/s": {"100 °C": {"RPBE": -19.4, "r²SCAN": -20.5, "PBEsol": -20.0}, "400 °C": {"RPBE": -13.2, "r²SCAN": -13.8, "PBEsol": -13.6}, "800 °C": {"RPBE": -10.4, "r²SCAN": -10.7, "PBEsol": -10.6}}, "activation energy at 400 °C, eV": {"RPBE": 1.03, "r²SCAN": 1.11, "PBEsol": 1.07}, "log₁₀ D₀ at 400 °C, with D₀ in m²/s": {"RPBE": -5.5, "r²SCAN": -5.5, "PBEsol": -5.5}}, "log₁₀ of the permeability, in atoms m⁻¹ s⁻¹": {"under P₂": {"100 °C": {"RPBE": -1.6, "r²SCAN": -8.5, "PBEsol": 2.1}, "400 °C": {"RPBE": 7.3, "r²SCAN": 3.5, "PBEsol": 9.4}, "800 °C": {"RPBE": 11.5, "r²SCAN": 9.1, "PBEsol": 12.8}}, "under PH₃ and H₂": {"100 °C": {"RPBE": -5.8, "r²SCAN": -14.8, "PBEsol": -5.6}, "400 °C": {"RPBE": 7.4, "r²SCAN": 2.4, "PBEsol": 7.5}, "800 °C": {"RPBE": 13.7, "r²SCAN": 10.6, "PBEsol": 13.7}}}}, "the lowest form, in RPBE": {"form": "The guest lies 1.78 Å from the nearest site, which is one of Ni.", "guest's nearest atoms' distances, Å": {"Ni": [2.06, 2.06, 2.06, 2.06, 2.06, 2.06]}, "guest's Bader charge, e": -0.07, "guest's Bader volume, Å³": 11.0, "guest's moment, μB": 0.0, "change in the cell's moment, μB": -3.3, "quanta of the guest's vibrations, meV": [53, 53, 53], "relaxation volume, Å³": 18.8, "strain energy of the fixed cell, eV": 0.16, "atoms around the guest (x y z from it, Å)": "Ni 0.00 0.00 -2.06; Ni 0.00 0.00 2.06; Ni -2.06 0.00 0.00; Ni 2.06 0.00 0.00; Ni 0.00 -2.06 0.00; Ni 0.00 2.06 0.00; Ni -1.80 -1.80 -1.80; Ni -1.80 1.80 -1.80; Ni 1.80 -1.80 -1.80; Ni 1.80 1.80 -1.80; Ni -1.80 -1.80 1.80; Ni -1.80 1.80 1.80; Ni 1.80 -1.80 1.80; Ni 1.80 1.80 1.80"}, "the highest saddle for travel in all three dimensions, in RPBE": {"on a hop in which": "the guest moves 2.51 Å", "form": "The guest lies 1.27 Å from the nearest site, which is one of Ni.", "guest's nearest atoms' distances, Å": {"Ni": [1.95, 1.95, 2.13, 2.13, 2.32, 2.32]}, "guest's Bader charge, e": 0.03, "guest's Bader volume, Å³": 11.2, "guest's moment, μB": 0.0, "change in the cell's moment, μB": -3.7, "quanta of the guest's vibrations across the path, meV": [41, 73], "relaxation volume, Å³": 19.6, "strain energy of the fixed cell, eV": 0.17, "atoms around the guest (x y z from it, Å)": "Ni 1.35 -1.35 0.38; Ni -1.35 1.35 0.38; Ni 0.92 0.92 -1.68; Ni -0.92 -0.92 -1.68; Ni 0.87 0.87 1.97; Ni -0.87 -0.87 1.97; Ni -2.66 -0.85 0.21; Ni 2.66 0.85 0.21; Ni 0.85 2.66 0.21; Ni -0.85 -2.66 0.21; Ni -2.71 0.93 -1.61; Ni 2.71 -0.93 -1.61; Ni 0.93 -2.71 -1.61; Ni -0.93 2.71 -1.61"}, "path": {"about": "These hops can be repeated without end, with any steps between forms that differ by under 0.35 Å, which are taken to have no barrier and aren't listed. Energies here are RPBE's with the quicker settings, which can be 0.1 eV or more off, over form A, which is the lowest. A form with no energy wasn't fully relaxed in DFT, and its shape may be a learned potential's.", "forms": {"A": {"energy, eV": 0.0, "form": "The guest lies 1.78 Å from the nearest site, which is one of Ni.", "guest's nearest atoms' distances, Å": {"Ni": [2.06, 2.06, 2.06, 2.06, 2.06, 2.06]}}}, "hops": [{"from": "A", "to": "A", "in which": "the guest moves 2.51 Å", "top, eV": 1.04}]}, "run_times": ["a perfect crystal, relaxed in r²SCAN in VASP, 2 runs (1 atoms): 64 to 125 s each on 32 vCPUs (AMD EPYC).", "a perfect crystal, relaxed in PBEsol in VASP, 2 runs (1 atoms): 43 to 77 s each on 32 vCPUs (AMD EPYC, Intel Xeon).", "a perfect crystal, relaxed in RPBE in VASP, 3 runs (1 atoms): 54 to 93 s each on 32 vCPUs (AMD EPYC).", "a reference gas, relaxed in r²SCAN in VASP, with its vibrations, 3 runs (2 to 4 atoms): 186 to 377 s each on 16 vCPUs (AMD EPYC).", "a reference gas, relaxed in PBEsol in VASP, with its vibrations, 3 runs (2 to 4 atoms): 65 to 195 s each on 16 vCPUs (AMD EPYC, Intel Xeon).", "a reference gas, relaxed in RPBE in VASP, with its vibrations, 3 runs (2 to 4 atoms): 90 to 153 s each on 16 vCPUs (AMD EPYC).", "single points in RPBE in VASP, with Bader charges by critic2, and RPBE's levels on the fine mesh, 3 runs (108 to 109 atoms): 2,153 to 4,970 s each on 32 vCPUs (AMD EPYC, Intel Xeon).", "a r²SCAN single point in VASP, on the coarse mesh, 3 runs (108 to 109 atoms): 3,879 to 6,533 s each on 16 vCPUs (AMD EPYC).", "a PBEsol single point in VASP, on the coarse mesh, 3 runs (108 to 109 atoms): 2,035 to 3,002 s each on 16 vCPUs (AMD EPYC, Intel Xeon).", "a search for forms and paths with the learned potential PET-OMat-S 1.0, which only proposes structures (109 atoms): 142 s on 8 vCPUs (AMD EPYC).", "a search for forms and paths with the learned potential PET-MAD-S 1.6, which only proposes structures (109 atoms): 480 s on 8 vCPUs (AMD EPYC).", "the choice of the next runs, with any further paths from the learned potential PET-OMat-S 1.0, 3 runs: 2 s each on 4 vCPUs (AMD EPYC, Intel Xeon).", "a RPBE single point in VASP, to screen a proposed structure, 3 runs (109 atoms): 1,098 to 1,646 s each on 16 vCPUs (AMD EPYC, Intel Xeon).", "a RPBE relaxation in VASP, with the guest's force constants (109 atoms): 2,661 s on 32 vCPUs (AMD EPYC).", "a RPBE search for a saddle in VASP, with the guest's force constants and a descent to its ends (109 atoms): 16,532 s on 32 vCPUs (AMD EPYC)."]}